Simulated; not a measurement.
{"material": "P6₃/mmc Ti₂AlN(0001) on R-3m B₆O(10-11)", "family": "metals on semiconductors and insulators", "design": {"substrate": "B6O", "film": "Ti2AlN", "fit": 1}, "method": "One abrupt interface between two stoichiometric slabs in vacuum, at 0 K, with the film strained to the substrate. Indices are on the axes of each space group's standard setting. Each crystal was relaxed beforehand in r²SCAN+rVV10 in VASP. The learned potential PET-MAD ranked its faces and endings, and with D3 chose the arrangement, and but for magnetic metals and some other magnets set the film's thinning and inner displacements and each slab's far face, which DFT holds as they are. r²SCAN+rVV10 in our DFT code (PAW, 480 eV, dipole correction) relaxed up to 6 Å on each side of the interface, and the same atoms of each slab alone, for up to three pairs of endings. The values are those of the pair with the highest work of separation less the cost of its two cuts, which is the potential's less what the bare slabs gain in DFT. Band edges are those of the unstrained bulk crystals in HSE06, plus any spin–orbit shift from r²SCAN in VASP, lined up by the atoms' potentials in each slab's middle, and followed to the interface along any field there.", "check_against_measurements": {"summary": "The barriers were compared with published measurements on 249 pairs, whatever face was measured and with a pair's two barriers related by its measured gap, and were 0.45 eV off for electrons and 0.53 for holes (root mean square), with the largest misses on wide gaps. Their differences between two substrates under one metal beat predicting none, though for electrons only narrowly without the gaps of over 5 eV, but those between two metals on one substrate didn't: they were 0.44 eV off against 0.38, though 70% of those measured at 0.2 eV or more had the right sign. The works were compared with those of 62 pairs, mostly from liquid drops on ceramics or glass and then raised by 28% (the median by which the solid metals' calculated surface energies exceed their liquids' measured surface tensions), and were 0.76 J/m² too high on average, most of all on nitrides, SiC and diamond, and their differences were worse than predicting none (1.04 against 0.54 J/m²). The dipole is unchecked. Where two metals' barriers were calculated to differ by 0.65 eV or more, the measured difference was typically a third of that, so a ranking of metals is the calculation's, and may not hold in real contacts. The 25 electron barriers that were calculated at 0.6 eV or less, with 1.5 eV or more for holes, were 0.5 eV too low on average. About a fifth of the library was added after this comparison: most of its magnets, ordered alloys and semimetals, every crystal of over 24 atoms, and those with Pr, Nd or a noble gas. Eleven electron barriers with those metals, seven of them Cr's, were then 0.77 eV off, or 0.43 without Cr on BN, which was 2.2 eV too low. Three more were stopped unfinished.", "properties": {"electron barrier": {"bar": "missed, with an error in a change of substrate of 0.63 eV, against a bar of 0.40 and 1.31 for predicting no change", "least_change_taken_as_resolved": "0.65 eV"}, "hole barrier": {"bar": "missed, with an error in a change of substrate of 0.80 eV, against a bar of 0.40 and 1.71 for predicting no change", "least_change_taken_as_resolved": "0.8 eV"}}, "failed": {"a barrier's change between two metals on one substrate": "an error of 0.44 eV, against a bar of 0.40 and 0.38 for predicting no change", "work of separation": "an error in a change of 1.04 J/m², against a bar of 0.45 and 0.54 for predicting no change"}}, "known_limit": "Against measurements of liquid metals on crystals with a gap, this method's works of separation did worse than predicting no change. They are those of ideal, clean faces, and can be many times the measured ones, above all on diamond, SiC and nitrides.", "warnings": ["Nothing tests how far the two crystals would react in time, or whether this interface could be grown. Other faces, endings or oxygen contents can give very different values."], "caution": "Some of these results are doubtful; see the notes after them.", "substrate": {"formula": "B6O", "space_group": "R-3m", "lattice_lengths_A": [5.373, 5.373, 12.259], "face": "(10-11)", "cells_in_the_ending": 1, "outer_planes_before_relaxing": "B₂O, B₂ at 0.8 Å, B₄ at 1.6 Å, B₂ at 2.5 Å", "on_the_relaxed_bare_face": "each element's outermost atom lies at a depth of 0.0 Å for O and 0.3 Å for B", "hse06_gap_eV": 2.8, "r2scan_rvv10_gap_without_spin_orbit_coupling_eV": 2.11, "spin_orbit_coupling_included": false, "bare_ionisation_energy_eV": 6.79, "bare_electron_affinity_eV": 3.99}, "film": {"formula": "Ti2AlN", "space_group": "P6_3/mmc", "lattice_lengths_A": [2.975, 2.975, 13.605], "face": "(0001)", "cells_in_the_ending": 1, "outer_planes_before_relaxing": "Ti, N at 1.2 Å, Ti at 2.3 Å", "on_the_relaxed_bare_face": "each element's outermost atom lies at a depth of 0.0 Å for Ti, 1.1 Å for N and 4.5 Å for Al", "note": "The lattice lengths are the unstrained crystal's, and the bare levels the strained film's.", "bare_work_function_eV": 4.9}, "fit": "3 cells of Ti₂AlN(0001) on 1 of B₆O(10-11), with [01-10] along [1-10-1], in 23.5 Å² and 80 atoms; the film is strained by +4.3% and −2.1% in the plane and −0.5% along its normal", "values": {"electron_barrier_eV": 0.21, "hole_barrier_eV": 2.6, "work_of_separation_J_per_m2": 5.33, "shortest_distance_across_A": 2.28, "interface_dipole_eV": 0.7}, "standard_errors": {"electron_barrier_eV": 0.11, "hole_barrier_eV": 0.11, "interface_dipole_eV": 0.11}, "definitions": {"electron_barrier_eV": "The substrate's conduction edge less the Fermi level.", "hole_barrier_eV": "The Fermi level less the substrate's valence edge.", "work_of_separation_J_per_m2": "The energy to part the interface into two relaxed slabs, with the film still strained.", "shortest_distance_across_A": "The shortest distance between an atom of the substrate and one of the film.", "interface_dipole_eV": "How far joining raises the film's levels against the substrate's, from where a common vacuum level puts them.", "standard_errors": "Rough allowances for tied endings, a field in a slab, charge in r²SCAN's bands or a semimetal's gap on the k-mesh. They aren't statistical, and leave out the method's own error."}, "search": ["the learned potential PET-MAD, with D3's dispersion, relaxed 32 placings of 2 pairs of endings, and has a work of separation of 6.00 J/m² for this one", "B₆O ends, before relaxing and in one cell of its face, in B₂O, B₂ at 0.8 Å, B₄ at 1.6 Å, B₂ at 2.5 Å", "Ti₂AlN ends, before relaxing and in one cell of its face, in Ti, N at 1.2 Å, Ti at 2.3 Å"], "other_endings": [], "bonding": "shortest distance across 2.28 Å (Ti–B, the film's atom first); contacts within 1.17 times their covalent radii and 0.7 Å of both atoms' shortest: Ti–B 38.3 per nm² at 2.28–2.78 Å, Ti–O 12.8 per nm² at 2.29–2.54 Å", "structure": {"cell_A": [[5.13, 0.0, 0.0], [2.317, 4.577, 0.0], [0.0, 0.0, 43.2]], "symbols": "O B B B B B B B B B B B B O O B B B B B B B B B B B B O O B B B B B B B B B B B B O O B B B B B B B B B B B B O Al Ti N Ti Al Ti N Ti Al Ti N Ti Al Ti N Ti Al Ti N Ti Al Ti N Ti", "substrate_atoms": 56, "positions_from_the_learned_potential_A": [[0.65, 0.4, 7.11], [5.06, 3.11, 7.43], [3.69, 2.27, 7.42], [3.6, 3.96, 7.83], [5.16, 1.42, 7.83], [6.12, 2.71, 8.72], [5.18, 4.23, 8.72], [2.65, 2.68, 8.73], [3.59, 1.15, 8.73], [5.11, 1.48, 9.6], [3.62, 3.89, 9.6], [5.12, 3.15, 10.12], [3.6, 2.21, 10.16], [0.68, 0.42, 10.37], [5.76, 3.54, 11.41], [2.86, 1.76, 11.61], [1.32, 0.81, 11.65], [1.34, 2.48, 12.18], [2.82, 0.08, 12.18], [3.79, 1.28, 13.05], [2.86, 2.8, 13.05], [5.48, 1.26, 13.07], [3.6, 4.32, 13.07], [2.8, 0.06, 13.93], [1.32, 2.47, 13.93], [2.82, 1.73, 14.47], [1.28, 0.79, 14.51], [5.82, 3.58, 14.7], [3.44, 2.12, 15.76], [0.54, 0.33, 15.96], [6.45, 3.96, 16.0], [4.15, 1.06, 16.53], [2.82, 3.23, 16.53], [3.79, 4.44, 17.4], [5.67, 1.38, 17.4], [5.48, 4.41, 17.42], [6.41, 2.9, 17.42], [2.8, 3.22, 18.28], [4.13, 1.04, 18.28], [0.5, 0.31, 18.82], [6.41, 3.94, 18.86], [3.51, 2.16, 19.05], [1.13, 0.7, 20.11], [5.67, 3.48, 20.29], [4.14, 2.54, 20.33], [4.16, 4.21, 20.87], [5.63, 1.81, 20.86], [6.6, 3.02, 21.73], [5.68, 4.53, 21.73], [3.16, 2.98, 21.75], [4.08, 1.47, 21.74], [5.6, 1.82, 22.64], [4.15, 4.2, 22.65], [5.76, 3.54, 23.19], [4.01, 2.46, 23.19], [1.15, 0.71, 23.42], [1.12, 0.78, 36.09], [5.33, 2.27, 33.87], [1.91, 2.27, 32.71], [1.14, 0.74, 31.56], [5.34, 2.24, 29.36], [1.14, 0.73, 27.13], [1.92, 2.25, 26.0], [5.29, 2.33, 25.02], [6.08, 3.83, 36.09], [2.84, 0.74, 33.87], [4.55, 0.74, 32.71], [6.1, 3.79, 31.56], [2.86, 0.72, 29.36], [6.11, 3.8, 27.15], [4.56, 0.72, 26.0], [2.89, 0.75, 24.82], [3.6, 2.3, 36.09], [2.68, 3.79, 33.87], [4.39, 3.79, 32.71], [3.62, 2.26, 31.56], [2.69, 3.77, 29.36], [3.61, 2.26, 27.15], [4.37, 3.82, 26.01], [2.65, 3.76, 24.82]], "relaxed_positions_A": [[0.65, 0.4, 7.11], [5.06, 3.11, 7.43], [3.69, 2.27, 7.42], [3.6, 3.96, 7.83], [5.16, 1.42, 7.83], [6.12, 2.71, 8.72], [5.18, 4.23, 8.72], [2.65, 2.68, 8.73], [3.59, 1.15, 8.73], [5.11, 1.48, 9.6], [3.62, 3.89, 9.6], [5.12, 3.15, 10.12], [3.6, 2.21, 10.16], [0.68, 0.42, 10.37], [5.76, 3.54, 11.41], [2.86, 1.76, 11.61], [1.32, 0.81, 11.65], [1.34, 2.48, 12.18], [2.82, 0.08, 12.18], [3.79, 1.28, 13.05], [2.86, 2.8, 13.05], [5.48, 1.26, 13.07], [3.6, 4.32, 13.07], [2.8, 0.06, 13.93], [1.32, 2.47, 13.93], [2.82, 1.73, 14.47], [1.28, 0.79, 14.51], [5.82, 3.58, 14.7], [3.44, 2.12, 15.76], [0.54, 0.33, 15.96], [6.45, 3.96, 16.0], [4.15, 1.06, 16.53], [2.82, 3.23, 16.53], [3.79, 4.44, 17.4], [5.67, 1.38, 17.4], [5.48, 4.41, 17.42], [6.41, 2.9, 17.42], [2.8, 3.22, 18.28], [4.13, 1.04, 18.28], [0.5, 0.31, 18.82], [6.41, 3.94, 18.86], [3.51, 2.16, 19.05], [1.13, 0.69, 20.12], [5.67, 3.48, 20.3], [4.14, 2.54, 20.34], [4.15, 4.21, 20.88], [5.63, 1.8, 20.88], [6.6, 3.01, 21.75], [5.68, 4.52, 21.75], [3.16, 2.98, 21.76], [4.09, 1.47, 21.76], [5.62, 1.79, 22.65], [4.14, 4.19, 22.63], [5.7, 3.51, 23.21], [4.06, 2.5, 23.21], [1.16, 0.7, 23.43], [1.13, 0.75, 36.23], [5.34, 2.24, 34.0], [1.92, 2.24, 32.85], [1.15, 0.71, 31.7], [5.36, 2.22, 29.5], [1.15, 0.71, 27.25], [1.92, 2.25, 26.12], [5.3, 2.31, 25.11], [6.1, 3.8, 36.23], [2.86, 0.71, 34.0], [4.57, 0.71, 32.85], [6.12, 3.76, 31.7], [2.87, 0.69, 29.5], [6.11, 3.79, 27.27], [4.56, 0.72, 26.12], [2.88, 0.77, 24.94], [3.62, 2.27, 36.23], [2.69, 3.76, 34.0], [4.41, 3.76, 32.85], [3.64, 2.23, 31.7], [2.71, 3.74, 29.5], [3.61, 2.25, 27.26], [4.38, 3.81, 26.12], [2.63, 3.77, 24.93]], "largest_force_eV_per_A": 0.042}, "notes_on_the_results": {"warnings": ["The slab of B₆O carries a field, by which its levels are put 0.73 eV lower at the interface than in its middle. The values are less sure for that.", "Alone, the slab of B₆O has states deep in its gap, as a face that isn't fully reconstructed does. Its bare levels, the dipole and the work may therefore be far from a real surface's, and so may the line-up where the crystals hardly bond."]}, "run_times": ["structure search with the learned potential PET-MAD and D3 (80 atoms): 227 s on 16 vCPUs (AMD EPYC).", "r²SCAN+rVV10 potentials and edges of a bulk crystal in our DFT code (14 atoms): 4 s on 16 vCPUs (AMD EPYC).", "HSE06 band edges of a bulk crystal in our DFT code (14 atoms): 8 s on 16 vCPUs (Intel Xeon).", "r²SCAN+rVV10 relaxation of a slab in our DFT code, 3 runs (24 to 80 atoms): 20 to 251 s each on 16 vCPUs (AMD EPYC, Intel Xeon).", "r²SCAN+rVV10 single point of a slab in our DFT code, 3 runs (24 to 80 atoms): 31 to 181 s each on 16 vCPUs (Intel Xeon)."]}